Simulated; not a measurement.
{"series": "Guests on sites of As at the coherent twin boundary on (1 1 1) in zinc-blende BAs", "what_changes": "the guest", "about": "These values are gathered from the members' own records, and the series may have further members that aren't given here. A pair of members is compared in the methods that have both. The methods disagree on it if two put it in opposite orders, each by more than any stated margin, and it's otherwise too close to tell if one is within that margin. Signs are counted likewise. A percentage is null where the mean size is within the margin. Agreement between methods doesn't show that they're right.", "quantities": [{"quantity": "the segregation energy on the site nearest the fault's middle, in eV", "methods_and_checks": [{"for": ["a vacancy of As, at a charge of +1", "O on a site of As, at a charge of +1", "S on a site of As, at a charge of +1", "Se on a site of As, at a charge of +1", "Te on a site of As, at a charge of +1"], "about": "Each energy is against a site far from the fault, and is negative where the fault binds the guest. The fault is polar: in r²SCAN an electron's potential energy steps by −0.027 eV across it, as the height rises towards the cation face. So a positive guest lies 0.027 eV higher anywhere above the fault, until free carriers screen the step. Its energies are shifted to count from the crystal on the other side, with the repeated cell's own field taken out. Every method takes r²SCAN's step, so they agree more than they otherwise would. r²SCAN relaxed a member in VASP 6.6.1, with plane waves and PAW, and any other functional is a single point on that structure, scaled to its own volume but for HSE06, which had one k-point and adds r²SCAN's change from that to its mesh. No segregation energy has been checked against a measurement. Any checks and tests that are quoted were made in another program, our DFT code, on like cells. On 33 cases in semiconductors, the two programs' segregation energies differed on average by 0.005 eV (2%) in r²SCAN and 0.004 (2%) in HSE06, and at most by 0.04 of 1.5 eV."}, {"for": ["C on a site of As, at a charge of −1", "Si on a site of As, at a charge of −1", "Ge on a site of As, at a charge of −1", "Sn on a site of As, at a charge of −1"], "about": "Each energy is against a site far from the fault, and is negative where the fault binds the guest. The fault is polar: in r²SCAN an electron's potential energy steps by −0.027 eV across it, as the height rises towards the cation face. So a negative guest lies 0.027 eV higher anywhere below the fault, until free carriers screen the step. Its energies are shifted to count from the crystal on the other side, with the repeated cell's own field taken out. Every method takes r²SCAN's step, so they agree more than they otherwise would. r²SCAN relaxed a member in VASP 6.6.1, with plane waves and PAW, and any other functional is a single point on that structure, scaled to its own volume but for HSE06, which had one k-point and adds r²SCAN's change from that to its mesh. No segregation energy has been checked against a measurement. Any checks and tests that are quoted were made in another program, our DFT code, on like cells. On 33 cases in semiconductors, the two programs' segregation energies differed on average by 0.005 eV (2%) in r²SCAN and 0.004 (2%) in HSE06, and at most by 0.04 of 1.5 eV."}, {"for": ["N on a site of As, neutral", "P on a site of As, neutral", "Sb on a site of As, neutral", "Bi on a site of As, neutral"], "about": "Each energy is against a site far from the fault, and is negative where the fault binds the guest. r²SCAN relaxed a member in VASP 6.6.1, with plane waves and PAW, and any other functional is a single point on that structure, scaled to its own volume but for HSE06, which had one k-point and adds r²SCAN's change from that to its mesh. No segregation energy has been checked against a measurement. Any checks and tests that are quoted were made in another program, our DFT code, on like cells. On 33 cases in semiconductors, the two programs' segregation energies differed on average by 0.005 eV (2%) in r²SCAN and 0.004 (2%) in HSE06, and at most by 0.04 of 1.5 eV."}], "members": [{"member": "a vacancy of As, at a charge of +1", "r2SCAN": 0.077, "HSE06": 0.08, "PBEsol": 0.091}, {"member": "C on a site of As, at a charge of −1", "r2SCAN": 0.112, "HSE06": 0.098, "PBEsol": 0.097}, {"member": "N on a site of As, neutral", "r2SCAN": 0.099, "HSE06": 0.088, "PBEsol": 0.085}, {"member": "O on a site of As, at a charge of +1", "r2SCAN": -0.005, "HSE06": 0.012, "PBEsol": -0.004}, {"member": "Si on a site of As, at a charge of −1", "r2SCAN": 0.013, "HSE06": 0.006, "PBEsol": 0.007}, {"member": "P on a site of As, neutral", "r2SCAN": 0.038, "HSE06": 0.035, "PBEsol": 0.035}, {"member": "S on a site of As, at a charge of +1", "r2SCAN": 0.049, "HSE06": 0.054, "PBEsol": 0.054}, {"member": "Ge on a site of As, at a charge of −1", "r2SCAN": -0.013, "HSE06": -0.02, "PBEsol": -0.017}, {"member": "Se on a site of As, at a charge of +1", "r2SCAN": 0.014, "HSE06": 0.022, "PBEsol": 0.021}, {"member": "Sn on a site of As, at a charge of −1", "r2SCAN": -0.085, "HSE06": -0.085, "PBEsol": -0.083}, {"member": "Sb on a site of As, neutral", "r2SCAN": -0.065, "HSE06": -0.06, "PBEsol": -0.059}, {"member": "Te on a site of As, at a charge of +1", "r2SCAN": -0.034, "HSE06": -0.024, "PBEsol": -0.023}, {"member": "Bi on a site of As, neutral", "r2SCAN": -0.104, "HSE06": -0.096, "PBEsol": -0.095}], "agreement": {"margin": 0.01, "all methods": {"on_each_member's_sign": {"agree": 11, "disagree": 0, "too_close_to_tell": 2}, "on_each_pair's_order": {"agree": 70, "disagree": 0, "too_close_to_tell": 8}}, "HSE06 against r2SCAN": {"on_each_member's_sign": {"agree": 11, "disagree": 0, "too_close_to_tell": 2}, "on_each_pair's_order": {"agree": 71, "disagree": 0, "too_close_to_tell": 7}, "mean_difference": 0.00108, "mean_absolute_difference_as_percent_of_the_mean_size": 13.8, "mean_absolute_difference_in_changes_between_members_as_percent_of_their_mean_size": 13.2}, "PBEsol against r2SCAN": {"on_each_member's_sign": {"agree": 11, "disagree": 0, "too_close_to_tell": 2}, "on_each_pair's_order": {"agree": 73, "disagree": 0, "too_close_to_tell": 5}, "mean_difference": 0.001, "mean_absolute_difference_as_percent_of_the_mean_size": 13.7, "mean_absolute_difference_in_changes_between_members_as_percent_of_their_mean_size": 13.1}}}, {"quantity": "the segregation energy on the next site, 1.7 Å from the fault's middle, in eV", "methods_and_checks": [{"for": ["a vacancy of As, at a charge of +1", "O on a site of As, at a charge of +1", "S on a site of As, at a charge of +1", "Se on a site of As, at a charge of +1", "Te on a site of As, at a charge of +1"], "about": "Each energy is against a site far from the fault, and is negative where the fault binds the guest. The fault is polar: in r²SCAN an electron's potential energy steps by −0.027 eV across it, as the height rises towards the cation face. So a positive guest lies 0.027 eV higher anywhere above the fault, until free carriers screen the step. Its energies are shifted to count from the crystal on the other side, with the repeated cell's own field taken out. Every method takes r²SCAN's step, so they agree more than they otherwise would. r²SCAN relaxed a member in VASP 6.6.1, with plane waves and PAW, and any other functional is a single point on that structure, scaled to its own volume but for HSE06, which had one k-point and adds r²SCAN's change from that to its mesh. No segregation energy has been checked against a measurement. Any checks and tests that are quoted were made in another program, our DFT code, on like cells. On 33 cases in semiconductors, the two programs' segregation energies differed on average by 0.005 eV (2%) in r²SCAN and 0.004 (2%) in HSE06, and at most by 0.04 of 1.5 eV."}, {"for": ["C on a site of As, at a charge of −1", "Si on a site of As, at a charge of −1", "Ge on a site of As, at a charge of −1", "Sn on a site of As, at a charge of −1"], "about": "Each energy is against a site far from the fault, and is negative where the fault binds the guest. The fault is polar: in r²SCAN an electron's potential energy steps by −0.027 eV across it, as the height rises towards the cation face. So a negative guest lies 0.027 eV higher anywhere below the fault, until free carriers screen the step. Its energies are shifted to count from the crystal on the other side, with the repeated cell's own field taken out. Every method takes r²SCAN's step, so they agree more than they otherwise would. r²SCAN relaxed a member in VASP 6.6.1, with plane waves and PAW, and any other functional is a single point on that structure, scaled to its own volume but for HSE06, which had one k-point and adds r²SCAN's change from that to its mesh. No segregation energy has been checked against a measurement. Any checks and tests that are quoted were made in another program, our DFT code, on like cells. On 33 cases in semiconductors, the two programs' segregation energies differed on average by 0.005 eV (2%) in r²SCAN and 0.004 (2%) in HSE06, and at most by 0.04 of 1.5 eV."}, {"for": ["N on a site of As, neutral", "P on a site of As, neutral", "Sb on a site of As, neutral", "Bi on a site of As, neutral"], "about": "Each energy is against a site far from the fault, and is negative where the fault binds the guest. r²SCAN relaxed a member in VASP 6.6.1, with plane waves and PAW, and any other functional is a single point on that structure, scaled to its own volume but for HSE06, which had one k-point and adds r²SCAN's change from that to its mesh. No segregation energy has been checked against a measurement. Any checks and tests that are quoted were made in another program, our DFT code, on like cells. On 33 cases in semiconductors, the two programs' segregation energies differed on average by 0.005 eV (2%) in r²SCAN and 0.004 (2%) in HSE06, and at most by 0.04 of 1.5 eV."}], "members": [{"member": "a vacancy of As, at a charge of +1", "r2SCAN": 0.007, "HSE06": 0.015, "PBEsol": 0.023}, {"member": "C on a site of As, at a charge of −1", "r2SCAN": 0.035, "HSE06": 0.03, "PBEsol": 0.032}, {"member": "N on a site of As, neutral", "r2SCAN": 0.011, "HSE06": 0.007, "PBEsol": 0.007}, {"member": "O on a site of As, at a charge of +1", "r2SCAN": 0.067, "HSE06": 0.082, "PBEsol": 0.058}, {"member": "Si on a site of As, at a charge of −1", "r2SCAN": 0.024, "HSE06": 0.022, "PBEsol": 0.023}, {"member": "P on a site of As, neutral", "r2SCAN": 0.001, "HSE06": 0.001, "PBEsol": 0.0}, {"member": "S on a site of As, at a charge of +1", "r2SCAN": 0.003, "HSE06": 0.005, "PBEsol": 0.001}, {"member": "Ge on a site of As, at a charge of −1", "r2SCAN": 0.024, "HSE06": 0.022, "PBEsol": 0.023}, {"member": "Se on a site of As, at a charge of +1", "r2SCAN": 0.002, "HSE06": 0.004, "PBEsol": 0.001}, {"member": "Sn on a site of As, at a charge of −1", "r2SCAN": -0.011, "HSE06": -0.01, "PBEsol": -0.008}, {"member": "Sb on a site of As, neutral", "r2SCAN": -0.026, "HSE06": -0.024, "PBEsol": -0.023}, {"member": "Te on a site of As, at a charge of +1", "r2SCAN": -0.023, "HSE06": -0.019, "PBEsol": -0.021}, {"member": "Bi on a site of As, neutral", "r2SCAN": -0.026, "HSE06": -0.022, "PBEsol": -0.022}], "agreement": {"margin": 0.01, "all methods": {"on_each_member's_sign": {"agree": 7, "disagree": 0, "too_close_to_tell": 6}, "on_each_pair's_order": {"agree": 55, "disagree": 0, "too_close_to_tell": 23}}, "HSE06 against r2SCAN": {"on_each_member's_sign": {"agree": 7, "disagree": 0, "too_close_to_tell": 6}, "on_each_pair's_order": {"agree": 59, "disagree": 0, "too_close_to_tell": 19}, "mean_difference": 0.00192, "mean_absolute_difference_as_percent_of_the_mean_size": 19.6, "mean_absolute_difference_in_changes_between_members_as_percent_of_their_mean_size": 19.2}, "PBEsol against r2SCAN": {"on_each_member's_sign": {"agree": 7, "disagree": 0, "too_close_to_tell": 6}, "on_each_pair's_order": {"agree": 56, "disagree": 0, "too_close_to_tell": 22}, "mean_difference": 0.000462, "mean_absolute_difference_as_percent_of_the_mean_size": 19.2, "mean_absolute_difference_in_changes_between_members_as_percent_of_their_mean_size": 19.9}}}]}